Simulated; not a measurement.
{"series": "Paramagnetic pairs with O on a site of N in wurtzite AlN, at the charge -1", "what_changes": "its partner (a small v is a vacancy)", "about": "These values are gathered from the members' own records, and the series may have further members that aren't given here. A pair of members is compared in the methods that have both. The methods disagree on it if two put it in opposite orders, each by more than any stated margin, and it's otherwise too close to tell if one is within that margin. Signs are counted likewise. A percentage is null where the mean size is within the margin. Agreement between methods doesn't show that they're right.", "quantities": [{"quantity": "the principal hyperfine coupling of ²⁷Al, for the shell and along the axis where it's largest in HSE06, in MHz", "methods_and_checks": ["These are calculated by DFT in VASP, in HSE06, a dielectric-dependent PBE0, r²SCAN and PBEsol, all at HSE06's static structure, with no spin–orbit coupling. Even in the hybrids, a small isotropic part can be off by tens of per cent or more for that reason, as each record's tests on radicals show. Each cell has one k-point. For the same spin density a coupling goes as 1/S. Against measured couplings, HSE06's median error in size was 7% for nuclei other than transition-metal guests' own, which passed our check, and 39% for those, which missed it: d³ and d⁵ ions were too small, and the d⁷ and d⁸ ions of Co, Ni and Cu too large."], "members": [{"member": "C_N, S = 1/2", "note": "never the lowest charge", "HSE06": 248.0, "DD-PBE0": 249.0, "r²SCAN": 241.0, "PBEsol": 233.0}, {"member": "Ge_Al, S = 1/2", "note": "never the lowest charge", "HSE06": 86.6, "DD-PBE0": 87.4, "r²SCAN": 94.4, "PBEsol": 88.4}, {"member": "Hf_Al, S = 1/2", "HSE06": -107.0, "DD-PBE0": -105.0, "r²SCAN": -143.0, "PBEsol": -60.8}, {"member": "O_N, S = 1/2", "note": "never the lowest charge", "HSE06": 239.0, "DD-PBE0": 238.0, "r²SCAN": 245.0, "PBEsol": 218.0}, {"member": "Si_Al, S = 1/2", "HSE06": 98.5, "DD-PBE0": 98.8, "r²SCAN": 106.0, "PBEsol": 96.1}, {"member": "Ti_Al, S = 3/2", "note": "the PAW file's error in its metal's a is large", "HSE06": 54.1, "DD-PBE0": 54.1, "r²SCAN": 51.1, "PBEsol": 49.8}, {"member": "Zr_Al, S = 1/2", "note": "a small coupling of Zr is rough; the PAW file's error in its metal's a is large", "HSE06": -89.8, "DD-PBE0": -87.8, "r²SCAN": -120.0, "PBEsol": -53.3}, {"member": "v_Al, S = 1/2", "HSE06": -31.3, "DD-PBE0": -31.1, "r²SCAN": -30.4, "PBEsol": -23.1}, {"member": "v_N, S = 1/2", "HSE06": 380.0, "DD-PBE0": 379.0, "r²SCAN": 367.0, "PBEsol": 358.0}], "agreement": {"margin": 1.0, "all methods": {"on_each_member's_sign": {"agree": 9, "disagree": 0}, "on_each_pair's_order": {"agree": 35, "disagree": 1}}, "DD-PBE0 against HSE06": {"on_each_member's_sign": {"agree": 9, "disagree": 0}, "on_each_pair's_order": {"agree": 36, "disagree": 0}, "mean_difference": 0.478, "mean_absolute_difference_as_percent_of_the_mean_size": 0.6, "mean_absolute_difference_in_changes_between_members_as_percent_of_their_mean_size": 0.7}, "r²SCAN against HSE06": {"on_each_member's_sign": {"agree": 9, "disagree": 0}, "on_each_pair's_order": {"agree": 35, "disagree": 1}, "mean_difference": -7.44, "mean_absolute_difference_as_percent_of_the_mean_size": 8.3, "mean_absolute_difference_in_changes_between_members_as_percent_of_their_mean_size": 9.4}, "PBEsol against HSE06": {"on_each_member's_sign": {"agree": 9, "disagree": 0}, "on_each_pair's_order": {"agree": 36, "disagree": 0}, "mean_difference": 3.11, "mean_absolute_difference_as_percent_of_the_mean_size": 11.8, "mean_absolute_difference_in_changes_between_members_as_percent_of_their_mean_size": 14.0}}}, {"quantity": "the principal hyperfine coupling of ¹⁴N, for the shell and along the axis where it's largest in HSE06, in MHz", "methods_and_checks": ["These are calculated by DFT in VASP, in HSE06, a dielectric-dependent PBE0, r²SCAN and PBEsol, all at HSE06's static structure, with no spin–orbit coupling. Even in the hybrids, a small isotropic part can be off by tens of per cent or more for that reason, as each record's tests on radicals show. Each cell has one k-point. For the same spin density a coupling goes as 1/S. Against measured couplings, HSE06's median error in size was 7% for nuclei other than transition-metal guests' own, which passed our check, and 39% for those, which missed it: d³ and d⁵ ions were too small, and the d⁷ and d⁸ ions of Co, Ni and Cu too large."], "members": [{"member": "C_N, S = 1/2", "note": "never the lowest charge", "HSE06": 33.9, "DD-PBE0": 33.9, "r²SCAN": 35.8}, {"member": "Ge_Al, S = 1/2", "note": "never the lowest charge", "HSE06": 71.8, "DD-PBE0": 71.7, "r²SCAN": 74.7, "PBEsol": 66.5}, {"member": "Hf_Al, S = 1/2", "HSE06": 16.4, "DD-PBE0": 16.5, "r²SCAN": 18.5, "PBEsol": 15.5}, {"member": "O_N, S = 1/2", "note": "never the lowest charge", "HSE06": 30.9, "DD-PBE0": 30.9, "r²SCAN": 32.7, "PBEsol": 31.8}, {"member": "Si_Al, S = 1/2", "HSE06": 39.1, "DD-PBE0": 39.1, "r²SCAN": 40.6, "PBEsol": 37.4}, {"member": "Ti_Al, S = 3/2", "note": "the PAW file's error in its metal's a is large", "HSE06": 16.5, "DD-PBE0": 16.5, "r²SCAN": 17.0, "PBEsol": 15.5}, {"member": "Zr_Al, S = 1/2", "note": "a small coupling of Zr is rough; the PAW file's error in its metal's a is large", "HSE06": 10.3, "DD-PBE0": 10.4, "r²SCAN": 12.5, "PBEsol": 9.89}, {"member": "v_Al, S = 1/2", "HSE06": 103.0, "DD-PBE0": 102.0, "r²SCAN": 117.0, "PBEsol": 73.3}, {"member": "v_N, S = 1/2", "HSE06": 28.1, "DD-PBE0": 28.1, "r²SCAN": 30.2, "PBEsol": 26.9}]}]}